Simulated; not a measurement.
{"formula": "MgPd7Pt4", "space_group": "P-1", "property": "plasma frequency and Fermi velocity", "method": {"name": "r²SCAN", "program": "The DFT code and BoltzTraP2 26.3.1", "known_error": "In our tests on 28 metals, its plasma frequencies missed the measured ones by 13% in the median and were mostly too high, most of all in the magnets Fe and FeSn, at 1.7 and 2.6 times the measured."}, "caution": "Some of these results are doubtful; see the notes after them.", "structure": {"cell": {"a": 4.794, "b": 5.524, "c": 7.367, "alpha": 101.49, "beta": 108.87, "gamma": 90.14}, "sites": [["Mg", "1a", 0, 0, 0], ["Pd", "1c", 0, 0.5, 0], ["Pd", "2i", 0.0035, 0.6686, 0.6715], ["Pd", "2i", 0.4967, 0.0812, 0.3307], ["Pd", "2i", 0.499, 0.2497, 0.9984], ["Pt", "2i", 0.0044, 0.1692, 0.6682], ["Pt", "2i", 0.497, 0.5835, 0.3331]], "relaxed_in": "r²SCAN", "starting_structure": "a guess, made by putting other elements into another crystal's structure, and relaxing or resizing it with learned potentials"}, "values": {"plasma_frequency_eV": null, "rms_fermi_velocity_1e5_m_per_s": null, "resistivity_times_mean_free_path_1e-16_ohm_m2": null}, "ground_state": {"method": "r²SCAN", "program": "dft", "energy_above_hull_meV_per_atom": 18, "magnetic_order": "none"}, "notes_on_the_results": {"notes": ["The sums over the Fermi surface are at 300 K, without spin–orbit coupling. The plasma frequency is Drude's, unscreened. All electrons are taken to have one mean free path λ, which isn't calculated. Correlations that make electrons heavier are left out. The figures below failed a check, so they are only a guide, and aren't given as values.", "The plasma frequency is 4.98 eV at 16° from the normal to the ac plane, 3.98 at 14° from c and 3.75 at 8° from the normal to the bc plane, with a root mean square of 4.27. The root-mean-square velocity is 2.72 × 10⁵ m/s. On their own k-mesh, these sums have 1.42 states per eV and atom at the Fermi level.", "The resistivity times λ is 6.48 × 10⁻¹⁶ Ω m² at 20° from the normal to the ac plane, 9.42 at 10° from [11−1] and 10.4 at 20° from the normal to the bc plane, with a harmonic mean of 8.41.", "These figures aren't quite converged: between the two densest k-meshes that were used, the lowest, the middle and the highest plasma frequency differ by 0.20, 0.15 and 0.20 eV, and their root mean square by 4%.", "These figures fail our check of the slopes at some points, where the interpolated ones are about 12% too shallow."]}, "run_times": {"this_property": ["r²SCAN single point with band energies, 63 runs (12 atoms, 240 k-points): from 15 s (bands at 352 k-points) to 49 s (bands at 373 k-points) on 16 vCPUs, summing to 26 min.", "BoltzTraP2, band interpolation and Boltzmann transport, 3 runs (12 atoms, 13 bands): from 7 s (242 irreducible k-points) to 21 s (1,585 irreducible k-points) on 4 vCPUs (AMD EPYC), summing to 41 s.", "BoltzTraP2, band interpolation and Boltzmann transport, 2 runs (12 atoms, 13 bands): 1.9 min (4,932 irreducible k-points) and 11 min (13,796 irreducible k-points) on 32 vCPUs.", "Together these used 14 vCPU-hours."]}}